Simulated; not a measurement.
{"formula": "Ca6In5N", "space_group": "R-3c", "property": "orbital make-up of the electronic states", "method": {"name": "r²SCAN, with Löwdin's projections of the states", "program": "our DFT code", "known_error": "In our tests on 61 crystals, our DFT code and VASP agreed within 0.05 eV on a centre and 1 point on a share nine times in ten, but another choice of orbitals often changes a share by 10 to 60% of itself, and typically moves a centre by 0.1 eV, or by 0.3 for an early metal's d and 0.7 for a metal's p."}, "notes": ["Our DFT code projects the states on free atoms' orbitals, made orthogonal by Löwdin's method, and our own script averages over energy, so counts and shares are approximate.", "A shell's centre is the mean energy of the middle 80% of its filled states, over all its element's atoms, and its marks are the means around their 10% and 90% points. Its count includes its share of the bonds, so a formally empty shell has one too.", "What a shell has below the lowest energy that is counted, as in the 2s bands of N, O and F, is left out, so its count can be short.", "Energies are from the Fermi level, and states are counted down to −12 eV, or −17 for In 5s. A shell may have gaps between its marks, so its centre is a mean and needn't be a level. Weight in a distant band can pull a mark far out, and the centre too.", "Densities of states are of both spins, and are converged to about 5%, except beside narrow peaks and in dips. Those at the Fermi level are averaged over about 0.1 eV, so beside a steep edge they take in its tail.", "The rest of the states lies in shells that aren't named, such as most elements' outer s, or in no orbital, as between the atoms. Most metals' empty p shells aren't projected on, so their neighbours' counts and shares take in part of that weight.", "The empty d shell of Ca is projected on for the shares, and not for the counts.", "The d shell of Ca is wide enough to take in part of the neighbours' states, so its weight at the Fermi level can be too high.", "These states are calculated without spin–orbit coupling, which would split In 5p."], "values": {"filled_shells": {"In 5s": {"electrons_per_atom": 1.4, "centre_eV": -5.16, "lower_mark_eV": -8.3, "upper_mark_eV": -2.1}, "In 5p": {"electrons_per_atom": 2.7, "centre_eV": -1.87, "lower_mark_eV": -5.5, "upper_mark_eV": -0.4}, "N 2p": {"electrons_per_atom": 4.9, "centre_eV": -2.52, "lower_mark_eV": -2.8, "upper_mark_eV": -1.6}}, "states_at_the_fermi_level_per_eV_per_atom": 0.46, "mean_states_per_eV_per_atom_in_ranges_from_the_fermi_level": {"−1.5 to 0 eV": 0.51, "−0.3 to 0 eV": 0.49, "0 to 0.3 eV": 0.36, "0 to 1.5 eV": 0.37}, "shares_at_the_fermi_level_percent": {"In 5p": 50, "Ca 3d": 42, "In 5s": 2, "N 2p": 1, "the rest": 5}, "states_at_the_fermi_level_per_eV_per_atom_of_its_element": {"Ca 3d": 0.39, "In 5s": 0.022, "In 5p": 0.55, "N 2p": 0.05}}, "structure": {"cell": {"a": 7.516, "c": 40.639}, "sites": [["Ca", "36f", 0.0279, 0.4509, 0.2011], ["In", "12c", 0, 0, 0.1887], ["In", "18e", 0.7682, 0, 0.25], ["N", "6b", 0, 0, 0]], "relaxed_in": "r²SCAN", "starting_structure": "a guess, made by putting other elements into another crystal's structure, and relaxing or resizing it with learned potentials"}, "ground_state": {"method": "r²SCAN", "program": "our DFT code", "energy_above_hull_meV_per_atom": 57, "magnetic_order": "none"}, "notes_on_the_results": {"notes": ["Within 1.5 eV of the Fermi level the density of states, per eV and atom and averaged over about 0.1 eV, is highest (0.88) at −1.00 eV. It stays above half of that from −2.03 to −0.68 eV, which reaches beyond those 1.5 eV. Within 1.5 eV of the Fermi level it is lowest (0.049) at −0.50 eV."]}, "run_times": {"this_property": ["Our DFT code, r²SCAN single point with density of states, 2 runs (24 atoms, 6×6×6 k-mesh, 10×10×10 k-mesh for the density of states): 59 to 63 s each on 16 vCPUs (AMD EPYC).", "Of these, the runs added for the analysis of the shells (methods run: r²SCAN) used 16 vCPU-minutes.", "Of these, the runs added for the analysis of the Fermi level (methods run: r²SCAN) used 17 vCPU-minutes.", "A calculation may also rest on runs that weren't added for it."]}}